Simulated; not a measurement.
{"material": "I-42d CuInSe₂(110) on Pnma LaYO₃(100)", "family": "junctions of semiconductors and insulators", "design": {"substrate": "LaYO3", "film": "CuInSe2", "fit": 1}, "method": "One abrupt interface between two stoichiometric slabs in vacuum, at 0 K, with the film strained to the substrate. Indices are on the axes of each space group's standard setting. Each crystal was relaxed beforehand in r²SCAN+rVV10 in VASP. The learned potential PET-MAD ranked its faces and endings, and with D3 chose the arrangement, and but for magnetic metals and some other magnets set the film's thinning and inner displacements and each slab's far face, which DFT holds as they are. r²SCAN+rVV10 in our DFT code (PAW, 480 eV, dipole correction) relaxed up to 6 Å on each side of the interface, and the same atoms of each slab alone, for up to three pairs of endings. The values are those of the pair with the highest work of separation less the cost of its two cuts, which is the potential's less what the bare slabs gain in DFT. Band edges are those of the unstrained bulk crystals in HSE06, plus any spin–orbit shift from r²SCAN in VASP, lined up by the atoms' potentials in each slab's middle, and followed to the interface along any field there.", "check_against_measurements": {"summary": "The valence offsets were compared with published measurements on 103 pairs, whatever face was measured, and the conduction offsets on 40, many of them derived from measured gaps. They were 0.91 and 0.93 eV off (root mean square). Half of the valence offsets were within 0.38 eV, but 19 missed by over 1 eV, and the worst by 3.9 eV. Sorted afterwards, those with a face that is said to be made neutral by a partly filled plane, or with a warning of a field, did no better than predicting no change, and those with a gap of over 6 eV were about 1.2 eV off. The work and the dipole are unchecked. About a fifth of the library was added after this comparison: most of its magnets, ordered alloys and semimetals, every crystal of over 24 atoms, and those with Pr, Nd or a noble gas.", "properties": {"valence offset": {"bar": "missed, with a mean error in a change of 0.92 eV, against a bar of 0.35 and 1.76 for predicting no change", "least_change_taken_as_resolved": "0.95 eV"}, "conduction offset": {"bar": "missed, with a mean error in a change of 0.70 eV, against a bar of 0.35 and 1.42 for predicting no change", "least_change_taken_as_resolved": "0.95 eV"}}}, "known_limit": "Our DFT code often warns that a k-mesh, which is shifted off Γ, lacks the crystal's symmetry. For 107 bulk crystals with that warning, the HSE06 gaps were within 0.1 eV of VASP's. Its effect on the slabs is untested.", "warnings": ["Nothing tests how far the two crystals would react in time, or whether this interface could be grown. Other faces, endings or oxygen contents can give very different values."], "caution": "Some of these results are doubtful; see the notes after them.", "substrate": {"formula": "LaYO3", "space_group": "Pnma", "lattice_lengths_A": [6.075, 8.487, 5.868], "face": "(100)", "cells_in_the_ending": 1, "outer_planes_before_relaxing": "O₂, LaO at 0.8 Å, Y₂ at 1.2 Å, LaO at 1.5 Å", "on_the_relaxed_bare_face": "each element's outermost atom lies at a depth of 0.0 Å for O, 0.6 Å for La and 0.8 Å for Y", "hse06_gap_eV": 6.36, "r2scan_rvv10_gap_without_spin_orbit_coupling_eV": 4.99, "spin_orbit_coupling_included": true, "bare_ionisation_energy_eV": 6.52, "bare_electron_affinity_eV": 0.17}, "film": {"formula": "CuInSe2", "space_group": "I-42d", "lattice_lengths_A": [5.786, 5.786, 11.613], "face": "(110)", "cells_in_the_ending": 1, "outer_planes_before_relaxing": "CuInSe₂, CuInSe₂ at 2.2 Å", "on_the_relaxed_bare_face": "each element's outermost atom lies at a depth of 0.0 Å for Se, 0.8 Å for Cu and 0.8 Å for In", "note": "The lattice lengths are the unstrained crystal's, and the bare levels the strained film's.", "hse06_gap_eV": 0.74, "r2scan_rvv10_gap_without_spin_orbit_coupling_eV": 0.03, "spin_orbit_coupling_included": true, "bare_ionisation_energy_eV": 5.53, "bare_electron_affinity_eV": 4.79}, "fit": "2 cells of CuInSe₂(110) on 2 of LaYO₃(100), with [1-10] along [010], in 99.6 Å² and 208 atoms; the film is strained by +3.7% and +1.1% in the plane and −1.7% along its normal", "values": {"valence_offset_eV": 2.13, "conduction_offset_eV": -3.49, "work_of_separation_J_per_m2": 1.13, "shortest_distance_across_A": 1.97, "interface_dipole_eV": 1.14, "alignment": "straddling (type I), with the lower conduction edge in CuInSe₂ and the higher valence edge in CuInSe₂"}, "standard_errors": {}, "definitions": {"valence_offset_eV": "The film's valence edge less the substrate's.", "conduction_offset_eV": "The film's conduction edge less the substrate's.", "work_of_separation_J_per_m2": "The energy to part the interface into two relaxed slabs, with the film still strained.", "shortest_distance_across_A": "The shortest distance between an atom of the substrate and one of the film.", "interface_dipole_eV": "How far joining raises the film's levels against the substrate's, from where a common vacuum level puts them."}, "search": ["the learned potential PET-MAD, with D3's dispersion, relaxed 32 placings, and has a work of separation of 1.17 J/m² for this one", "LaYO₃ ends, before relaxing and in one cell of its face, in O₂, LaO at 0.8 Å, Y₂ at 1.2 Å, LaO at 1.5 Å", "CuInSe₂ ends, before relaxing and in one cell of its face, in CuInSe₂, CuInSe₂ at 2.2 Å"], "other_endings": [], "bonding": "shortest distance across 1.97 Å (Cu–O, the film's atom first); contacts within 1.17 times their covalent radii and 0.7 Å of both atoms' shortest: Cu–O 2.0 per nm² at 1.97–1.98 Å, In–O 2.0 per nm² at 2.08 Å, Se–La 4.0 per nm² at 3.08–3.52 Å, Se–Y 4.0 per nm² at 3.54–3.59 Å", "structure": {"cell_A": [[0.0, 8.487, 0.0], [-11.735, 0.0, 0.0], [0.0, 0.0, 53.76]], "symbols": "O O O La Y Y La O O O O O O La Y Y La O O O O O O La Y Y La O O O O O O La Y Y La O O O O O O La Y Y La O O O O O O La Y Y La O O O O O O La Y Y La O O O O O O La Y Y La O O O O O O La Y Y La O O O O O O La Y Y La O O O O O O La Y Y La O O O O O O La Y Y La O O O Se Cu In Se Se Cu In Se Se Cu In Se Se Cu In Se Se Cu In Se Se Cu In Se Se Cu In Se Se Cu In Se Se Cu In Se Se Cu In Se Se Cu In Se Se Cu In Se Se Cu In Se Se Cu In Se Se Cu In Se Se Cu In Se Se Cu In Se Se Cu In Se Se Cu In Se Se Cu In Se Se Cu In Se Se Cu In Se", "substrate_atoms": 120, "positions_from_the_learned_potential_A": [[-0.75, 4.11, 7.44], [-0.75, 0.13, 7.44], [-3.59, 2.12, 7.91], [-5.92, 6.36, 8.09], [-2.77, 0.1, 8.3], [-2.77, 4.14, 8.3], [-11.67, 2.12, 8.39], [-2.29, 6.36, 8.51], [-4.6, 4.88, 9.46], [-4.6, 7.86, 9.46], [-1.86, 3.69, 10.17], [-1.86, 0.55, 10.17], [-5.1, 2.12, 10.85], [-3.07, 6.37, 10.94], [-5.84, 0.01, 11.25], [-5.84, 4.23, 11.26], [-2.85, 2.12, 11.62], [-0.72, 6.37, 11.56], [-4.06, 4.83, 12.46], [-4.06, 7.9, 12.46], [-1.13, 3.66, 13.14], [-1.13, 0.59, 13.14], [-3.7, 2.12, 13.95], [-5.77, 6.37, 14.02], [-2.93, 0.0, 14.32], [-2.93, 4.24, 14.32], [-0.09, 2.12, 14.62], [-2.17, 6.37, 14.68], [-4.74, 4.83, 15.5], [-4.74, 7.9, 15.5], [-1.81, 3.66, 16.18], [-1.81, 0.59, 16.18], [-5.1, 2.12, 16.99], [-3.03, 6.37, 17.05], [-5.87, 0.0, 17.36], [-5.87, 4.24, 17.36], [-2.84, 2.12, 17.66], [-0.76, 6.37, 17.72], [-4.06, 4.83, 18.53], [-4.06, 7.9, 18.53], [-1.13, 3.66, 19.21], [-1.13, 0.59, 19.21], [-3.66, 2.12, 20.12], [-5.84, 6.37, 20.31], [-2.93, 8.48, 20.32], [-2.93, 4.25, 20.35], [-0.13, 2.14, 20.71], [-2.27, 6.37, 20.7], [-4.68, 4.76, 21.63], [-4.72, 8.04, 21.59], [-1.7, 3.61, 22.18], [-1.71, 0.5, 22.2], [-5.27, 2.15, 23.06], [-2.95, 6.46, 23.04], [-5.82, 8.43, 23.47], [-5.8, 4.33, 23.45], [-3.02, 2.06, 23.37], [-0.65, 6.34, 23.09], [-3.76, 4.51, 24.39], [-3.77, 8.32, 24.27], [-6.62, 4.11, 7.44], [-6.62, 0.13, 7.44], [-9.45, 2.12, 7.91], [-0.05, 6.36, 8.09], [-8.63, 0.1, 8.3], [-8.63, 4.14, 8.3], [-5.81, 2.12, 8.39], [-8.16, 6.36, 8.51], [-10.47, 4.88, 9.46], [-10.47, 7.86, 9.46], [-7.73, 3.69, 10.17], [-7.73, 0.55, 10.17], [-10.96, 2.12, 10.85], [-8.94, 6.37, 10.94], [-11.71, 0.01, 11.25], [-11.7, 4.23, 11.26], [-8.71, 2.12, 11.62], [-6.59, 6.37, 11.56], [-9.93, 4.83, 12.46], [-9.93, 7.9, 12.46], [-6.99, 3.66, 13.14], [-6.99, 0.59, 13.14], [-9.56, 2.12, 13.95], [-11.64, 6.37, 14.02], [-8.8, 0.0, 14.32], [-8.8, 4.24, 14.32], [-5.96, 2.12, 14.62], [-8.04, 6.37, 14.68], [-10.61, 4.83, 15.5], [-10.61, 7.9, 15.5], [-7.68, 3.66, 16.18], [-7.68, 0.59, 16.18], [-10.97, 2.12, 16.99], [-8.89, 6.37, 17.05], [0.0, 0.0, 17.36], [0.0, 4.24, 17.36], [-8.71, 2.12, 17.66], [-6.63, 6.37, 17.72], [-9.93, 4.83, 18.53], [-9.93, 7.9, 18.53], [-6.99, 3.66, 19.21], [-6.99, 0.59, 19.21], [-9.52, 2.12, 20.13], [-11.7, 6.34, 20.28], [-8.8, 8.48, 20.35], [-8.81, 4.25, 20.33], [-5.99, 2.11, 20.72], [-8.15, 6.36, 20.7], [-10.62, 4.69, 21.57], [-10.54, 7.93, 21.64], [-7.58, 3.73, 22.2], [-7.57, 0.62, 22.19], [-11.12, 2.08, 23.03], [-8.79, 6.29, 23.07], [-11.67, 8.39, 23.45], [-11.7, 4.28, 23.46], [-8.89, 2.19, 23.36], [-6.48, 6.38, 22.98], [-9.65, 4.43, 24.26], [-9.62, 8.3, 24.4], [-7.24, 2.09, 46.18], [-8.28, 0.01, 45.5], [-2.32, 0.19, 45.49], [-7.18, 6.59, 46.32], [-10.26, 0.18, 44.21], [-5.98, 6.36, 44.27], [-5.69, 2.12, 44.1], [-4.41, 8.33, 44.0], [-7.29, 6.3, 42.22], [-8.68, 4.28, 42.16], [-8.68, 0.07, 42.12], [-7.26, 2.29, 41.98], [-4.32, 0.17, 40.22], [-11.6, 6.41, 40.1], [-5.73, 6.41, 40.1], [-10.19, 8.41, 39.98], [-7.26, 2.04, 38.21], [-8.67, 0.04, 38.09], [-8.66, 4.29, 38.09], [-7.26, 6.53, 37.97], [-10.19, 0.17, 36.2], [-5.74, 6.41, 36.08], [-5.73, 2.16, 36.08], [-4.32, 8.41, 35.96], [-7.26, 6.29, 34.19], [-8.67, 4.29, 34.07], [-8.66, 0.04, 34.07], [-7.26, 2.29, 33.95], [-4.32, 0.17, 32.18], [-11.6, 6.41, 32.06], [-5.73, 6.41, 32.06], [-10.19, 8.41, 31.94], [-7.27, 2.05, 30.18], [-8.67, 0.05, 30.06], [-8.67, 4.29, 30.04], [-7.28, 6.55, 29.95], [-10.28, 0.24, 28.23], [-5.75, 6.52, 28.08], [-5.69, 2.15, 28.11], [-4.27, 8.45, 27.87], [-7.05, 6.35, 26.06], [-8.55, 4.4, 25.92], [-8.7, 8.32, 26.26], [-7.26, 2.19, 25.97], [-1.37, 6.34, 46.18], [-2.41, 4.25, 45.5], [-8.19, 4.43, 45.49], [-1.31, 2.35, 46.32], [-4.39, 4.42, 44.21], [-0.12, 2.11, 44.27], [-11.56, 6.36, 44.1], [-10.28, 4.09, 44.0], [-1.42, 2.06, 42.22], [-2.82, 0.04, 42.16], [-2.81, 4.32, 42.12], [-1.39, 6.54, 41.98], [-10.19, 4.41, 40.22], [-5.74, 2.16, 40.1], [-11.6, 2.16, 40.1], [-4.32, 4.17, 39.98], [-1.39, 6.29, 38.21], [-2.8, 4.29, 38.09], [-2.8, 0.04, 38.09], [-1.39, 2.29, 37.97], [-4.32, 4.41, 36.2], [-11.6, 2.16, 36.08], [-11.6, 6.41, 36.08], [-10.19, 4.17, 35.96], [-1.39, 2.04, 34.19], [-2.8, 0.04, 34.07], [-2.8, 4.29, 34.07], [-1.39, 6.53, 33.95], [-10.19, 4.41, 32.18], [-5.74, 2.16, 32.06], [-11.6, 2.16, 32.06], [-4.32, 4.17, 31.94], [-1.43, 6.27, 30.23], [-2.79, 4.25, 30.07], [-2.8, 0.06, 30.04], [-1.38, 2.28, 29.9], [-4.41, 4.46, 28.25], [-11.64, 2.3, 27.96], [-11.54, 6.4, 28.2], [-10.13, 4.21, 27.85], [-1.32, 2.23, 25.95], [-2.72, 0.13, 25.94], [-2.82, 4.4, 26.24], [-1.33, 6.57, 26.11]], "relaxed_positions_A": [[-0.75, 4.11, 7.44], [-0.75, 0.13, 7.44], [-3.59, 2.12, 7.91], [-5.92, 6.36, 8.09], [-2.77, 0.1, 8.3], [-2.77, 4.14, 8.3], [-11.67, 2.12, 8.39], [-2.29, 6.36, 8.51], [-4.6, 4.88, 9.46], [-4.6, 7.86, 9.46], [-1.86, 3.69, 10.17], [-1.86, 0.55, 10.17], [-5.1, 2.12, 10.85], [-3.07, 6.37, 10.94], [-5.84, 0.01, 11.25], [-5.84, 4.23, 11.26], [-2.85, 2.12, 11.62], [-0.72, 6.37, 11.56], [-4.06, 4.83, 12.46], [-4.06, 7.9, 12.46], [-1.13, 3.66, 13.14], [-1.13, 0.59, 13.14], [-3.7, 2.12, 13.95], [-5.77, 6.37, 14.02], [-2.93, 0.0, 14.32], [-2.93, 4.24, 14.32], [-0.09, 2.12, 14.62], [-2.17, 6.37, 14.68], [-4.74, 4.83, 15.5], [-4.74, 7.9, 15.5], [-1.81, 3.66, 16.18], [-1.81, 0.59, 16.18], [-5.1, 2.12, 16.99], [-3.03, 6.37, 17.05], [-5.87, 0.0, 17.36], [-5.87, 4.24, 17.36], [-2.84, 2.12, 17.66], [-0.76, 6.37, 17.72], [-4.06, 4.83, 18.53], [-4.06, 7.9, 18.53], [-1.13, 3.66, 19.21], [-1.13, 0.59, 19.21], [-3.66, 2.12, 20.14], [-5.84, 6.38, 20.28], [-2.93, 8.48, 20.32], [-2.93, 4.25, 20.35], [-0.12, 2.13, 20.71], [-2.27, 6.37, 20.68], [-4.67, 4.76, 21.63], [-4.72, 8.05, 21.58], [-1.7, 3.63, 22.18], [-1.71, 0.49, 22.21], [-5.28, 2.16, 23.08], [-2.94, 6.46, 23.04], [-5.83, 8.43, 23.47], [-5.8, 4.34, 23.46], [-3.02, 2.06, 23.37], [-0.64, 6.34, 23.11], [-3.75, 4.5, 24.4], [-3.78, 8.32, 24.28], [-6.62, 4.11, 7.44], [-6.62, 0.13, 7.44], [-9.45, 2.12, 7.91], [-0.05, 6.36, 8.09], [-8.63, 0.1, 8.3], [-8.63, 4.14, 8.3], [-5.81, 2.12, 8.39], [-8.16, 6.36, 8.51], [-10.47, 4.88, 9.46], [-10.47, 7.86, 9.46], [-7.73, 3.69, 10.17], [-7.73, 0.55, 10.17], [-10.96, 2.12, 10.85], [-8.94, 6.37, 10.94], [-11.71, 0.01, 11.25], [-11.7, 4.23, 11.26], [-8.71, 2.12, 11.62], [-6.59, 6.37, 11.56], [-9.93, 4.83, 12.46], [-9.93, 7.9, 12.46], [-6.99, 3.66, 13.14], [-6.99, 0.59, 13.14], [-9.56, 2.12, 13.95], [-11.64, 6.37, 14.02], [-8.8, 0.0, 14.32], [-8.8, 4.24, 14.32], [-5.96, 2.12, 14.62], [-8.04, 6.37, 14.68], [-10.61, 4.83, 15.5], [-10.61, 7.9, 15.5], [-7.68, 3.66, 16.18], [-7.68, 0.59, 16.18], [-10.97, 2.12, 16.99], [-8.89, 6.37, 17.05], [0.0, 0.0, 17.36], [0.0, 4.24, 17.36], [-8.71, 2.12, 17.66], [-6.63, 6.37, 17.72], [-9.93, 4.83, 18.53], [-9.93, 7.9, 18.53], [-6.99, 3.66, 19.21], [-6.99, 0.59, 19.21], [-9.53, 2.12, 20.14], [-11.69, 6.35, 20.25], [-8.8, 8.48, 20.35], [-8.8, 4.25, 20.33], [-5.98, 2.11, 20.72], [-8.15, 6.36, 20.68], [-10.61, 4.69, 21.57], [-10.54, 7.94, 21.64], [-7.58, 3.75, 22.21], [-7.58, 0.61, 22.2], [-11.13, 2.08, 23.05], [-8.8, 6.3, 23.05], [-11.66, 8.4, 23.45], [-11.7, 4.28, 23.46], [-8.89, 2.19, 23.38], [-6.48, 6.38, 23.01], [-9.66, 4.43, 24.27], [-9.62, 8.28, 24.41], [-7.23, 2.11, 46.2], [-8.27, 0.02, 45.53], [-2.31, 0.2, 45.52], [-7.17, 6.6, 46.34], [-10.26, 0.19, 44.24], [-5.98, 6.37, 44.29], [-5.68, 2.13, 44.12], [-4.4, 8.34, 44.02], [-7.28, 6.32, 42.24], [-8.68, 4.3, 42.18], [-8.67, 0.09, 42.15], [-7.25, 2.31, 42.0], [-4.32, 0.18, 40.25], [-11.6, 6.42, 40.13], [-5.72, 6.42, 40.13], [-10.18, 8.42, 40.01], [-7.25, 2.06, 38.23], [-8.66, 0.06, 38.12], [-8.66, 4.3, 38.12], [-7.25, 6.54, 38.0], [-10.18, 0.18, 36.22], [-5.73, 6.42, 36.11], [-5.72, 2.18, 36.1], [-4.32, 8.42, 35.98], [-7.25, 6.3, 34.21], [-8.66, 4.3, 34.09], [-8.66, 0.06, 34.09], [-7.25, 2.3, 33.97], [-4.32, 0.18, 32.2], [-11.6, 6.42, 32.08], [-5.72, 6.42, 32.08], [-10.18, 8.42, 31.96], [-7.26, 2.05, 30.2], [-8.67, 0.06, 30.07], [-8.66, 4.3, 30.05], [-7.27, 6.56, 29.97], [-10.27, 0.22, 28.23], [-5.73, 6.51, 28.11], [-5.69, 2.14, 28.12], [-4.26, 8.44, 27.89], [-7.05, 6.32, 26.1], [-8.57, 4.45, 25.9], [-8.67, 8.31, 26.25], [-7.27, 2.17, 26.0], [-1.37, 6.35, 46.2], [-2.4, 4.27, 45.53], [-8.18, 4.44, 45.52], [-1.3, 2.36, 46.34], [-4.39, 4.44, 44.24], [-0.11, 2.13, 44.29], [-11.55, 6.38, 44.12], [-10.27, 4.1, 44.02], [-1.41, 2.07, 42.24], [-2.81, 0.05, 42.18], [-2.81, 4.33, 42.15], [-1.38, 6.55, 42.0], [-10.18, 4.42, 40.25], [-5.73, 2.18, 40.13], [-11.59, 2.18, 40.13], [-4.32, 4.18, 40.01], [-1.38, 6.3, 38.23], [-2.8, 4.3, 38.12], [-2.79, 0.06, 38.12], [-1.38, 2.3, 38.0], [-4.32, 4.42, 36.22], [-11.6, 2.18, 36.11], [-11.59, 6.42, 36.1], [-10.18, 4.18, 35.98], [-1.38, 2.06, 34.21], [-2.8, 0.06, 34.09], [-2.79, 4.3, 34.09], [-1.38, 6.54, 33.97], [-10.18, 4.42, 32.2], [-5.73, 2.18, 32.08], [-11.59, 2.18, 32.08], [-4.32, 4.18, 31.96], [-1.42, 6.28, 30.25], [-2.78, 4.26, 30.08], [-2.78, 0.06, 30.06], [-1.36, 2.3, 29.92], [-4.4, 4.44, 28.26], [-11.63, 2.28, 27.97], [-11.53, 6.39, 28.21], [-10.12, 4.19, 27.87], [-1.33, 2.2, 25.98], [-2.73, 0.1, 25.93], [-2.81, 4.37, 26.24], [-1.33, 6.56, 26.13]], "largest_force_eV_per_A": 0.007}, "notes_on_the_results": {"warnings": ["r²SCAN all but closes CuInSe₂'s gap, so its edges are less sure."]}, "run_times": ["structure search with the learned potential PET-MAD and D3 (208 atoms): 327 s on 16 vCPUs (AMD EPYC).", "r²SCAN+rVV10 potentials and edges of a bulk crystal in our DFT code, 2 runs (8 to 20 atoms): 8 to 10 s each on 16 vCPUs (AMD EPYC).", "HSE06 band edges of a bulk crystal in our DFT code (20 atoms): 29 s on 60 vCPUs (AMD EPYC).", "HSE06 band edges of a bulk crystal in our DFT code (8 atoms): 13 s on 16 vCPUs (AMD EPYC).", "r²SCAN+rVV10 relaxation of a slab in our DFT code, 3 runs (88 to 208 atoms): 82 to 2,387 s each on 16 vCPUs (AMD EPYC, Intel Xeon).", "r²SCAN+rVV10 single point of a slab in our DFT code, 3 runs (88 to 208 atoms): 168 to 824 s each on 16 vCPUs (Intel Xeon)."]}